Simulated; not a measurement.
{"material": "Fd-3m ZnRh₂O₄(110) on F-43m SiC(110)", "family": "junctions of semiconductors and insulators", "design": {"substrate": "SiC", "film": "ZnRh2O4", "fit": 1}, "method": "One abrupt interface between two stoichiometric slabs in vacuum, at 0 K, with the film strained to the substrate. Indices are on the axes of each space group's standard setting. Each crystal was relaxed beforehand in r²SCAN+rVV10 in VASP. The learned potential PET-MAD ranked its faces and endings, and with D3 chose the arrangement, and but for magnetic metals and some other magnets set the film's thinning and inner displacements and each slab's far face, which DFT holds as they are. r²SCAN+rVV10 in our DFT code (PAW, 480 eV, dipole correction) relaxed up to 6 Å on each side of the interface, and the same atoms of each slab alone, for up to three pairs of endings. The values are those of the pair with the highest work of separation less the cost of its two cuts, which is the potential's less what the bare slabs gain in DFT. Band edges are those of the unstrained bulk crystals in HSE06, plus any spin–orbit shift from r²SCAN in VASP, lined up by the atoms' potentials in each slab's middle, and followed to the interface along any field there.", "check_against_measurements": {"summary": "The valence offsets were compared with published measurements on 103 pairs, whatever face was measured, and the conduction offsets on 40, many of them derived from measured gaps. They were 0.91 and 0.93 eV off (root mean square). Half of the valence offsets were within 0.38 eV, but 19 missed by over 1 eV, and the worst by 3.9 eV. Sorted afterwards, those with a face that is said to be made neutral by a partly filled plane, or with a warning of a field, did no better than predicting no change, and those with a gap of over 6 eV were about 1.2 eV off. The work and the dipole are unchecked. About a fifth of the library was added after this comparison: most of its magnets, ordered alloys and semimetals, every crystal of over 24 atoms, and those with Pr, Nd or a noble gas.", "properties": {"valence offset": {"bar": "missed, with a mean error in a change of 0.92 eV, against a bar of 0.35 and 1.76 for predicting no change", "least_change_taken_as_resolved": "0.95 eV"}, "conduction offset": {"bar": "missed, with a mean error in a change of 0.70 eV, against a bar of 0.35 and 1.42 for predicting no change", "least_change_taken_as_resolved": "0.95 eV"}}}, "known_limit": "Our DFT code often warns that a k-mesh, which is shifted off Γ, lacks the crystal's symmetry. For 107 bulk crystals with that warning, the HSE06 gaps were within 0.1 eV of VASP's. Its effect on the slabs is untested.", "warnings": ["Nothing tests how far the two crystals would react in time, or whether this interface could be grown. Other faces, endings or oxygen contents can give very different values."], "caution": "Some of these results are doubtful; see the notes after them.", "substrate": {"formula": "SiC", "space_group": "F-43m", "lattice_lengths_A": [4.35, 4.35, 4.35], "face": "(110)", "cells_in_the_ending": 1, "outer_planes_before_relaxing": "SiC, SiC at 1.5 Å", "on_the_relaxed_bare_face": "each element's outermost atom lies at a depth of 0.0 Å for C and 0.2 Å for Si", "hse06_gap_eV": 2.22, "r2scan_rvv10_gap_without_spin_orbit_coupling_eV": 1.68, "spin_orbit_coupling_included": false, "bare_ionisation_energy_eV": 6.72, "bare_electron_affinity_eV": 4.49}, "film": {"formula": "ZnRh2O4", "space_group": "Fd-3m", "lattice_lengths_A": [8.506, 8.506, 8.506], "face": "(110)", "cells_in_the_ending": 1, "outer_planes_before_relaxing": "RhO₂, Zn₂Rh₂O₄ at 1.5 Å, Rh₂O₄ at 3.0 Å (the cut goes through a plane of Rh₂O₄, and leaves it partly filled, with RhO₂)", "on_the_relaxed_bare_face": "each element's outermost atom lies at a depth of 0.0 Å for Rh, 0.3 Å for O and 2.0 Å for Zn", "note": "The lattice lengths are the unstrained crystal's, and the bare levels the strained film's.", "hse06_gap_eV": 2.93, "r2scan_rvv10_gap_without_spin_orbit_coupling_eV": 1.38, "spin_orbit_coupling_included": true, "bare_ionisation_energy_eV": 6.28, "bare_electron_affinity_eV": 3.34}, "fit": "1 cell of ZnRh₂O₄(110) on 4 of SiC(110), with [1-10] along [1-10], in 53.5 Å² and 208 atoms; the film is strained by +2.3% and +2.3% in the plane and −2.1% along its normal", "values": {"valence_offset_eV": -0.03, "conduction_offset_eV": 0.68, "work_of_separation_J_per_m2": 3.45, "shortest_distance_across_A": 1.45, "interface_dipole_eV": -0.47, "alignment": "between types I and II, as the two valence edges are nearly level"}, "standard_errors": {}, "definitions": {"valence_offset_eV": "The film's valence edge less the substrate's.", "conduction_offset_eV": "The film's conduction edge less the substrate's.", "work_of_separation_J_per_m2": "The energy to part the interface into two relaxed slabs, with the film still strained.", "shortest_distance_across_A": "The shortest distance between an atom of the substrate and one of the film.", "interface_dipole_eV": "How far joining raises the film's levels against the substrate's, from where a common vacuum level puts them."}, "search": ["the learned potential PET-MAD, with D3's dispersion, relaxed 48 placings of 3 pairs of endings, and has a work of separation of 3.42 J/m² for this one", "SiC ends, before relaxing and in one cell of its face, in SiC, SiC at 1.5 Å", "ZnRh₂O₄ ends, before relaxing and in one cell of its face, in RhO₂, Zn₂Rh₂O₄ at 1.5 Å, Rh₂O₄ at 3.0 Å (the cut goes through a plane of Rh₂O₄, and leaves it partly filled, with RhO₂)"], "other_endings": ["in the same DFT with ZnRh₂O₄ ending in ZnRhO₂, Rh₂O₄ at 1.5 Å (the cut goes through a plane of Zn₂Rh₂O₄, and leaves it partly filled, with ZnRhO₂), which ranks 0.46 J/m² behind: valence offset −0.18 eV, conduction offset +0.53 eV, dipole −0.81 eV and work of separation 3.09 J/m², with a bare ionisation energy of 6.08 eV for ZnRh₂O₄ and O–Si nearest across (its joined cell's furthest atom, of Zn, moved 0.48 Å; less sure, for a field in a slab, next to no gap in the joined cell and states deep in a bare slab's gap)", "in the same DFT with ZnRh₂O₄ ending in RhO₂, Zn₂Rh₂O₄ at 1.6 Å (the cut goes through a plane of Rh₂O₄, and leaves it partly filled, with RhO₂), which ranks 0.47 J/m² behind: valence offset −0.42 eV, conduction offset +0.29 eV, dipole −0.22 eV and work of separation 3.03 J/m², with a bare ionisation energy of 6.92 eV for ZnRh₂O₄ and O–Si nearest across (its joined cell's furthest atom, of Zn, moved 0.46 Å; less sure, for next to no gap in the joined cell and states deep in a bare slab's gap)"], "bonding": "shortest distance across 1.45 Å (O–C, the film's atom first); contacts within 1.17 times their covalent radii and 0.7 Å of both atoms' shortest: O–C 3.7 per nm² at 1.45–1.46 Å, O–Si 3.7 per nm² at 1.69 Å, Rh–C 1.9 per nm² at 2.04 Å, Zn–C 3.7 per nm² at 2.17–2.28 Å, Rh–Si 3.7 per nm² at 2.22 Å", "structure": {"cell_A": [[6.152, 0.0, 0.0], [0.0, 8.701, 0.0], [0.0, 0.0, 56.0]], "symbols": "Si C Si C Si C Si C Si C Si C Si C Si C Si C Si C Si C Si C Si C Si C Si C Si C Si C Si C Si C Si C Si C Si C Si C Si C Si C Si C Si C Si C Si C Si C Si C Si C Si C Si C Si C Si C Si C Si C Si C Si C Si C Si C Si C Si C Si C Si C Si C Si C Rh O O Zn Zn Rh Rh O O O O O O Rh Rh O O Zn Zn Rh Rh O O O O O O Rh Rh O O Zn Zn Rh Rh O O O O O O Rh Rh O O Zn Zn Rh Rh O O O O O O Rh Rh O O Zn Zn Rh Rh O O O O O O Rh Rh O O Zn Zn Rh Rh O O O O O O Rh Rh O O Zn Zn Rh Rh O O O O O O Rh Rh O O Zn Zn Rh Rh O O O O O O Rh", "substrate_atoms": 96, "positions_from_the_learned_potential_A": [[1.53, 1.95, 7.56], [6.15, 1.13, 7.32], [6.15, 0.0, 8.79], [1.54, 3.29, 8.83], [1.54, 2.17, 10.4], [6.15, 1.08, 10.37], [6.15, 0.0, 11.91], [1.54, 3.27, 11.92], [1.54, 2.18, 13.45], [0.0, 1.09, 13.45], [0.0, 0.0, 14.99], [1.54, 3.26, 14.99], [1.54, 2.18, 16.53], [0.0, 1.09, 16.53], [0.0, 0.0, 18.06], [1.54, 3.26, 18.06], [1.54, 2.18, 19.6], [0.0, 1.09, 19.59], [6.15, 8.69, 21.1], [1.54, 3.29, 21.13], [1.54, 2.17, 22.63], [6.15, 1.11, 22.61], [0.01, 8.57, 23.98], [1.54, 3.3, 24.14], [1.53, 6.3, 7.56], [6.15, 5.48, 7.32], [6.15, 4.35, 8.79], [1.54, 7.64, 8.83], [1.54, 6.52, 10.4], [6.15, 5.43, 10.37], [6.15, 4.35, 11.91], [1.54, 7.62, 11.92], [1.54, 6.53, 13.45], [0.0, 5.44, 13.45], [0.0, 4.35, 14.99], [1.54, 7.61, 14.99], [1.54, 6.53, 16.53], [0.0, 5.44, 16.53], [0.0, 4.35, 18.06], [1.54, 7.61, 18.06], [1.54, 6.52, 19.59], [6.15, 5.44, 19.61], [6.14, 4.36, 21.15], [1.54, 7.6, 21.13], [1.54, 6.48, 22.66], [6.14, 5.43, 22.72], [6.15, 4.38, 24.26], [1.54, 7.47, 24.15], [4.61, 1.95, 7.56], [3.07, 1.13, 7.32], [3.08, 0.0, 8.79], [4.61, 3.29, 8.83], [4.61, 2.17, 10.4], [3.07, 1.08, 10.37], [3.08, 0.0, 11.91], [4.61, 3.27, 11.92], [4.61, 2.18, 13.45], [3.08, 1.09, 13.45], [3.08, 0.0, 14.99], [4.61, 3.26, 14.99], [4.61, 2.18, 16.53], [3.08, 1.09, 16.53], [3.08, 0.0, 18.06], [4.61, 3.26, 18.06], [4.62, 2.18, 19.59], [3.08, 1.09, 19.59], [3.08, 8.69, 21.1], [4.61, 3.28, 21.12], [4.62, 2.18, 22.63], [3.08, 1.11, 22.61], [3.07, 8.58, 23.98], [4.61, 3.3, 24.16], [4.61, 6.3, 7.56], [3.07, 5.48, 7.32], [3.08, 4.35, 8.79], [4.61, 7.64, 8.83], [4.61, 6.52, 10.4], [3.07, 5.43, 10.37], [3.08, 4.35, 11.91], [4.61, 7.62, 11.92], [4.61, 6.53, 13.45], [3.08, 5.44, 13.45], [3.08, 4.35, 14.99], [4.61, 7.61, 14.99], [4.61, 6.53, 16.53], [3.08, 5.44, 16.53], [3.08, 4.35, 18.06], [4.61, 7.61, 18.06], [4.62, 6.52, 19.61], [3.08, 5.44, 19.61], [3.09, 4.36, 21.15], [4.62, 7.6, 21.18], [4.62, 6.54, 22.78], [3.09, 5.43, 22.72], [3.08, 4.37, 24.26], [4.62, 7.7, 24.31], [4.61, 5.07, 48.68], [1.54, 7.0, 48.33], [4.61, 6.98, 48.44], [4.61, 1.22, 46.6], [1.54, 4.13, 46.77], [3.04, 7.13, 47.16], [0.03, 7.13, 47.16], [6.02, 5.02, 47.16], [0.09, 0.41, 47.02], [3.21, 5.02, 47.16], [2.98, 0.41, 47.02], [4.62, 7.0, 45.77], [1.54, 7.23, 45.74], [1.54, 0.58, 45.66], [4.62, 4.95, 45.67], [4.62, 2.87, 45.54], [1.54, 2.66, 45.54], [1.54, 6.03, 44.16], [4.62, 8.2, 44.17], [6.15, 2.77, 44.17], [3.08, 2.77, 44.17], [2.98, 0.72, 44.17], [3.19, 4.84, 44.19], [0.09, 0.72, 44.17], [6.04, 4.84, 44.19], [1.54, 2.66, 42.82], [4.62, 2.89, 42.81], [4.61, 4.95, 42.71], [1.54, 0.6, 42.71], [1.54, 7.24, 42.6], [4.61, 7.01, 42.6], [4.61, 1.66, 41.24], [1.54, 3.89, 41.24], [3.08, 7.13, 41.24], [0.0, 7.12, 41.24], [6.05, 5.06, 41.24], [0.11, 0.48, 41.24], [3.19, 5.07, 41.24], [2.97, 0.48, 41.24], [4.62, 7.01, 39.87], [1.54, 7.24, 39.87], [1.54, 0.6, 39.76], [4.62, 4.95, 39.77], [4.62, 2.89, 39.66], [1.54, 2.66, 39.66], [1.54, 6.01, 38.29], [4.62, 8.24, 38.29], [0.0, 2.78, 38.29], [3.08, 2.77, 38.29], [2.97, 0.71, 38.29], [3.18, 4.83, 38.29], [0.11, 0.72, 38.29], [6.04, 4.83, 38.29], [1.54, 2.66, 36.93], [4.62, 2.89, 36.93], [4.61, 4.95, 36.82], [1.54, 0.6, 36.82], [1.54, 7.24, 36.72], [4.61, 7.01, 36.71], [4.61, 1.66, 35.35], [1.54, 3.89, 35.35], [3.08, 7.13, 35.35], [0.0, 7.12, 35.35], [6.05, 5.06, 35.35], [0.11, 0.48, 35.35], [3.19, 5.07, 35.35], [2.97, 0.48, 35.35], [4.62, 7.01, 33.98], [1.54, 7.24, 33.98], [1.54, 0.6, 33.88], [4.62, 4.95, 33.88], [4.62, 2.89, 33.77], [1.54, 2.66, 33.77], [1.54, 6.01, 32.41], [4.62, 8.24, 32.41], [0.0, 2.78, 32.41], [3.08, 2.77, 32.41], [2.97, 0.71, 32.41], [3.18, 4.83, 32.41], [0.11, 0.72, 32.41], [6.04, 4.83, 32.4], [1.54, 2.66, 31.04], [4.62, 2.89, 31.04], [4.61, 4.95, 30.93], [1.54, 0.6, 30.94], [1.54, 7.24, 30.83], [4.61, 7.01, 30.83], [4.62, 1.63, 29.49], [1.54, 3.95, 29.53], [3.09, 7.12, 29.45], [6.14, 7.12, 29.45], [5.98, 5.08, 29.39], [0.08, 0.46, 29.54], [3.25, 5.08, 29.39], [3.0, 0.46, 29.54], [4.62, 7.01, 28.04], [1.54, 7.27, 28.08], [1.54, 0.65, 28.14], [4.62, 4.96, 27.87], [4.62, 2.98, 27.92], [1.54, 2.76, 27.97], [1.54, 6.39, 26.04], [4.62, 8.16, 26.44], [6.13, 2.77, 26.63], [3.11, 2.77, 26.63], [3.15, 0.82, 26.97], [3.02, 4.95, 25.83], [6.09, 0.82, 26.97], [0.06, 4.95, 25.83], [1.54, 2.49, 25.36], [4.62, 2.43, 25.32], [1.54, 0.31, 25.52]], "relaxed_positions_A": [[1.53, 1.95, 7.56], [6.15, 1.13, 7.32], [6.15, 0.0, 8.79], [1.54, 3.29, 8.83], [1.54, 2.17, 10.4], [6.15, 1.08, 10.37], [6.15, 0.0, 11.91], [1.54, 3.27, 11.92], [1.54, 2.18, 13.45], [0.0, 1.09, 13.45], [0.0, 0.0, 14.99], [1.54, 3.26, 14.99], [1.54, 2.18, 16.53], [0.0, 1.09, 16.53], [0.0, 0.0, 18.06], [1.54, 3.26, 18.06], [1.54, 2.18, 19.6], [0.0, 1.09, 19.6], [6.15, 8.69, 21.13], [1.54, 3.28, 21.14], [1.54, 2.18, 22.65], [6.15, 1.12, 22.65], [0.01, 8.57, 24.01], [1.54, 3.31, 24.18], [1.53, 6.3, 7.56], [6.15, 5.48, 7.32], [6.15, 4.35, 8.79], [1.54, 7.64, 8.83], [1.54, 6.52, 10.4], [6.15, 5.43, 10.37], [6.15, 4.35, 11.91], [1.54, 7.62, 11.92], [1.54, 6.53, 13.45], [0.0, 5.44, 13.45], [0.0, 4.35, 14.99], [1.54, 7.61, 14.99], [1.54, 6.53, 16.53], [0.0, 5.44, 16.53], [0.0, 4.35, 18.06], [1.54, 7.61, 18.06], [1.54, 6.52, 19.6], [6.15, 5.44, 19.61], [6.14, 4.35, 21.16], [1.54, 7.6, 21.13], [1.54, 6.48, 22.67], [6.14, 5.43, 22.72], [6.15, 4.4, 24.29], [1.54, 7.48, 24.12], [4.61, 1.95, 7.56], [3.07, 1.13, 7.32], [3.08, 0.0, 8.79], [4.61, 3.29, 8.83], [4.61, 2.17, 10.4], [3.07, 1.08, 10.37], [3.08, 0.0, 11.91], [4.61, 3.27, 11.92], [4.61, 2.18, 13.45], [3.08, 1.09, 13.45], [3.08, 0.0, 14.99], [4.61, 3.26, 14.99], [4.61, 2.18, 16.53], [3.08, 1.09, 16.53], [3.08, 0.0, 18.06], [4.61, 3.26, 18.06], [4.61, 2.17, 19.6], [3.08, 1.09, 19.6], [3.08, 8.69, 21.13], [4.61, 3.27, 21.12], [4.61, 2.19, 22.65], [3.08, 1.12, 22.65], [3.06, 8.57, 24.01], [4.61, 3.32, 24.19], [4.61, 6.3, 7.56], [3.07, 5.48, 7.32], [3.08, 4.35, 8.79], [4.61, 7.64, 8.83], [4.61, 6.52, 10.4], [3.07, 5.43, 10.37], [3.08, 4.35, 11.91], [4.61, 7.62, 11.92], [4.61, 6.53, 13.45], [3.08, 5.44, 13.45], [3.08, 4.35, 14.99], [4.61, 7.61, 14.99], [4.61, 6.53, 16.53], [3.08, 5.44, 16.53], [3.08, 4.35, 18.06], [4.61, 7.61, 18.06], [4.61, 6.53, 19.62], [3.08, 5.44, 19.61], [3.09, 4.35, 21.16], [4.61, 7.61, 21.18], [4.61, 6.53, 22.78], [3.09, 5.43, 22.72], [3.08, 4.4, 24.29], [4.61, 7.68, 24.31], [4.61, 5.07, 48.68], [1.54, 6.99, 48.33], [4.61, 6.97, 48.44], [4.61, 1.22, 46.6], [1.54, 4.13, 46.77], [3.04, 7.12, 47.16], [0.03, 7.12, 47.16], [6.02, 5.01, 47.16], [0.09, 0.4, 47.02], [3.21, 5.01, 47.16], [2.98, 0.41, 47.02], [4.62, 7.0, 45.77], [1.54, 7.23, 45.74], [1.54, 0.57, 45.66], [4.62, 4.94, 45.68], [4.62, 2.86, 45.54], [1.54, 2.66, 45.54], [1.54, 6.03, 44.16], [4.62, 8.19, 44.17], [6.15, 2.77, 44.17], [3.08, 2.77, 44.17], [2.98, 0.71, 44.17], [3.19, 4.84, 44.2], [0.09, 0.71, 44.17], [6.04, 4.84, 44.2], [1.54, 2.65, 42.82], [4.62, 2.88, 42.81], [4.61, 4.95, 42.71], [1.54, 0.59, 42.71], [1.54, 7.23, 42.6], [4.61, 7.0, 42.6], [4.61, 1.65, 41.24], [1.54, 3.88, 41.24], [3.08, 7.12, 41.24], [0.0, 7.12, 41.24], [6.05, 5.06, 41.24], [0.11, 0.48, 41.24], [3.19, 5.06, 41.24], [2.97, 0.48, 41.24], [4.62, 7.0, 39.87], [1.54, 7.23, 39.87], [1.54, 0.59, 39.77], [4.62, 4.94, 39.77], [4.62, 2.88, 39.66], [1.54, 2.65, 39.66], [1.54, 6.0, 38.3], [4.62, 8.23, 38.29], [0.0, 2.77, 38.29], [3.08, 2.77, 38.29], [2.97, 0.71, 38.3], [3.18, 4.83, 38.29], [0.11, 0.71, 38.29], [6.04, 4.83, 38.29], [1.54, 2.65, 36.93], [4.62, 2.88, 36.93], [4.61, 4.95, 36.82], [1.54, 0.59, 36.82], [1.54, 7.23, 36.72], [4.61, 7.0, 36.72], [4.61, 1.65, 35.35], [1.54, 3.88, 35.35], [3.08, 7.12, 35.35], [0.0, 7.12, 35.35], [6.05, 5.06, 35.35], [0.11, 0.48, 35.35], [3.19, 5.06, 35.35], [2.97, 0.48, 35.35], [4.62, 7.0, 33.99], [1.54, 7.23, 33.98], [1.54, 0.59, 33.88], [4.62, 4.94, 33.88], [4.62, 2.88, 33.77], [1.54, 2.65, 33.77], [1.54, 6.0, 32.41], [4.62, 8.23, 32.41], [0.0, 2.77, 32.41], [3.08, 2.77, 32.41], [2.97, 0.71, 32.41], [3.18, 4.83, 32.41], [0.11, 0.71, 32.41], [6.04, 4.83, 32.41], [1.54, 2.65, 31.04], [4.62, 2.88, 31.04], [4.61, 4.95, 30.94], [1.54, 0.59, 30.94], [1.54, 7.23, 30.83], [4.61, 7.0, 30.83], [4.62, 1.64, 29.45], [1.54, 3.97, 29.53], [3.09, 7.12, 29.45], [6.14, 7.12, 29.45], [6.0, 5.08, 29.41], [0.07, 0.47, 29.55], [3.23, 5.08, 29.41], [3.01, 0.47, 29.55], [4.62, 7.03, 28.05], [1.54, 7.29, 28.12], [1.54, 0.66, 28.17], [4.62, 4.98, 27.85], [4.61, 3.0, 27.92], [1.54, 2.76, 28.0], [1.54, 6.4, 26.13], [4.62, 8.17, 26.43], [6.13, 2.77, 26.64], [3.1, 2.77, 26.64], [3.16, 0.84, 26.99], [3.03, 4.96, 25.88], [6.07, 0.84, 26.99], [0.05, 4.96, 25.88], [1.54, 2.48, 25.38], [4.61, 2.44, 25.34], [1.54, 0.19, 25.59]], "largest_force_eV_per_A": 0.02}, "notes_on_the_results": {"warnings": ["Alone, the slab of ZnRh₂O₄ has states deep in its gap, as a face that isn't fully reconstructed does. Its bare levels, the dipole and the work may therefore be far from a real surface's, and so may the line-up where the crystals hardly bond.", "The joined cell has next to no gap in r²SCAN, so the offsets depend on how the states there are filled."]}, "run_times": ["structure search with the learned potential PET-MAD and D3 (208 atoms): 957 s on 16 vCPUs (AMD EPYC).", "r²SCAN+rVV10 potentials and edges of a bulk crystal in our DFT code, 2 runs (2 to 14 atoms): 6 to 10 s each on 16 vCPUs (AMD EPYC, Intel Xeon).", "HSE06 band edges of a bulk crystal in our DFT code, 2 runs (2 to 14 atoms): 8 to 31 s each on 16 vCPUs (Intel Xeon).", "r²SCAN+rVV10 relaxation of a slab in our DFT code, 7 runs (96 to 208 atoms): 65 to 3,223 s each on 16 vCPUs (AMD EPYC, Intel Xeon).", "r²SCAN+rVV10 single point of a slab in our DFT code, 7 runs (96 to 208 atoms): 34 to 784 s each on 16 vCPUs (AMD EPYC, Intel Xeon)."]}